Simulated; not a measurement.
{"material": "GaN with Sr on 16.7% of the cation sites and Hf on 16.7% of the cation sites, stress-free", "wanted": "its permittivity, stiffness and piezoelectric constants", "series": ["GaN with 8 X on cation sites and 8 Hf on cation sites, in a cell of 48 formula units, stress-free: the element X changes", "GaN with 8 Sr on cation sites and 8 X on cation sites, in a cell of 48 formula units, stress-free: the element X changes", "GaN with n Sr on cation sites and n Hf on cation sites, in a cell of 48 formula units, stress-free: the number n changes"], "method": "Plane-wave PAW DFT, at 0 K, in a neutral periodic cell of 48 formula units, Ga32Sr8Hf8N48, with a smooth cutoff centred at 570 eV. Structures were searched with the learned potential PET-MAD, and relaxed on the forces of r²SCAN+rVV10. The cations are in one fixed quasi-random arrangement. The cell's a and c are relaxed, and it keeps its hexagonal shape.", "phases": {"wurtzite": {"not_found": "It had 1 of its 24 columns turn over. It ended with a mean buckling of 0.61 Å, 0 columns flat, and its atoms 0.23 Å rms sideways from their sites."}}, "run_times": ["one phase's search with PET-MAD, and its r²SCAN+rVV10 relaxations, 2 runs (96 atoms): 485 to 529 s each on 8 vCPUs (Intel Xeon)."]}